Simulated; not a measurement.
{"formula": "Sr4ScRh2O9", "space_group": "P321", "property": "effective masses", "method": {"name": "r²SCAN without spin–orbit coupling or phonons, as the bare bands' conductivity masses, averaged over each edge's carriers at 300 K", "program": "The DFT code and BoltzTraP2 26.3.1"}, "notes": ["A carrier's mass is the harmonic mean over directions.", "The distance to the next band is the least at one k-point, among the states within 0.1 eV of the edge.", "The moments are held in their order, which a real crystal may have lost at 300 K. Another order, even of nearly the same energy, can halve or double a heavy mass.", "Values are capped at 50 mₑ. A heavier mass is only rough, and the interpolation's noise can make it far too light.", "The remaining notes are on the crystal's structure and ground state.", "r²SCAN can choose the wrong magnetic order, or give one to a crystal that really has none."], "caution": "Some of these results are doubtful; see the notes after them.", "structure": {"cell": {"a": 9.689, "c": 8.038}, "sites": [["Sr", "3e", 0.3644, 0, 0], ["Sr", "3f", 0.3241, 0, 0.5], ["Sr", "6g", 0.03, 0.6958, 0.7505], ["Sc", "1a", 0, 0, 0], ["Sc", "2d", "1/3", "2/3", 0.2372], ["Rh", "2c", 0, 0, 0.3399], ["Rh", "2d", "1/3", "2/3", 0.5756], ["Rh", "2d", "1/3", "2/3", 0.8963], ["O", "3f", 0.8379, 0, 0.5], ["O", "6g", 0.0052, 0.1635, 0.1814], ["O", "6g", 0.1568, 0.5107, 0.7364], ["O", "6g", 0.1805, 0.684, 0.0542], ["O", "6g", 0.1879, 0.6888, 0.4177]], "relaxed_in": "r²SCAN", "starting_structure": "a guess, made by putting other elements into another crystal's structure, and relaxing or resizing it with learned potentials"}, "values": {"electron_mass_mₑ": "over 50", "electron_masses_by_direction_mₑ": {"in the ab plane": "over 50", "along c": "over 50"}, "electron_density_of_states_mass_mₑ": 18, "effective_density_of_conduction_states_at_300_K_per_cm3": 2e+21, "distance_to_the_next_conduction_band_of_its_spin_eV": 0.0, "hole_mass_mₑ": "over 50", "hole_masses_by_direction_mₑ": {"in the ab plane": 37, "along c": "over 50"}, "hole_density_of_states_mass_mₑ": 15, "effective_density_of_valence_states_at_300_K_per_cm3": 1.4e+21, "distance_to_the_next_valence_band_of_its_spin_eV": 0.0}, "ground_state": {"method": "r²SCAN", "program": "dft", "energy_above_hull_meV_per_atom": 0, "magnetic_order": "antiferromagnetic"}, "notes_on_the_results": {"notes": ["Electrons: 170 mₑ in the ab plane and 51 along c, with a harmonic mean of 95. Their density-of-states mass, with all bands and valleys, is 18.3 mₑ. At the edge's own wavevector, the next band of its spin lies 0.02 eV higher. Among the states within 0.1 eV of the edge, that vertical distance falls to zero.", "Holes: 36.7 mₑ in the ab plane and 250 along c, with a harmonic mean of 51. Their density-of-states mass, with all bands and valleys, is 14.6 mₑ. At the edge's own wavevector, the next band of its spin lies 0.03 eV lower. Among the states within 0.1 eV of the edge, that vertical distance falls to zero.", "The gap of these bands, 0.47 eV, is well under HSE06's, 1.66, but HSE06 can overstate the gaps of such compounds, so either may be the nearer.", "The real crystal may be a metal, without these band edges.", "The magnetic cell is twice as large as the crystal's primitive cell. That folds the bands, so the next band can be the same one, brought from another wavevector.", "The interpolation failed our checks on a uniform k-mesh of 75 points, so these masses are from one of 144, with any finer points near the band edges.", "The remaining notes are on the crystal's structure and ground state.", "Without a U, the gap in r²SCAN of a compound with moments on an open d shell can be several times too narrow.", "The ground state leaves out spin–orbit coupling, which is strong on Rh, and can change or remove the moments, and with them the order and any gap."], "on_the_method": {"known_error": "We have no test on magnets or on bands as narrow as its electrons' and holes', whose masses depend strongly on the functional, and whose real carriers often hop as small polarons."}}, "run_times": {"this_property": ["r²SCAN single point with band energies, 17 runs (96 atoms, 36 k-points, spin-polarised): from 3.2 min (bands at 1 k-point) to 31 min (bands at 108 k-points) on 16 vCPUs, summing to 4.7 h.", "BoltzTraP2, band interpolation and Boltzmann transport, 2 runs (96 atoms, 36 bands): 4 s (12 irreducible k-points) and 5 s (38 irreducible k-points) on 4 vCPUs (AMD EPYC).", "Together these used 75 vCPU-hours."]}}